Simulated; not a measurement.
{"series": "Thermal ALD on TaSi₂(10-12) from Ta(CH3)3Cl2", "what_changes": "the co-reactant", "about": "These values are gathered from the members' own records, and the series may have further members that aren't given here. A pair of members is compared in the methods that have both. The methods disagree on it if two put it in opposite orders, each by more than any stated margin, and it's otherwise too close to tell if one is within that margin. Signs are counted likewise. A percentage is null where the mean size is within the margin. Agreement between methods doesn't show that they're right.", "quantities": [{"quantity": "the width of the film's window of self-limited growth up to 400 °C, in K (25 for each temperature in it)", "methods_and_checks": ["Our own mean-field simulations of thermal ALD on one face of the film, every 25 °C from 50 to 650 °C, with rate constants from plane-wave DFT: rev-vdW-DF2's structures and vibrations, and each functional's single points. Doses are 10 Pa of the precursor for 2 s and 100 Pa of each co-reactant for 10 s. optB88-vdW is close kin to rev-vdW-DF2, and RPBE has no dispersion, which can give a molecule a false barrier to landing. The model has only the film's own surface and buries free carbon only where a quantity says so, so it can miss the decomposition that ends a real window. It assumes that by-products never return, so that an uphill cycle can run, that a dose of Si or B limits itself, and that just one layer of a compound film can react in a cycle, and mixes freely. It also assumes that H and a co-reactant's own species don't crowd the precursor's, though in DFT's layers they do. Many windows rest on that, so a note gives rev-vdW-DF2's value with shared crowding where it differs. Each cycle has its own list of steps, whose choice can change a carbon-bearing precursor's growth hundreds of times, and decide whether there is any. A full layer can jam, since a step's products need their whole size in it, which can give a false lack of growth. Growth can be very sensitive to those sizes: making one residue 7% smaller cut one cycle's a hundredfold, and giving fragments that differ only in H their own sizes, in place of one, moved some onsets by over 200 K, in several functionals alike. Growth counts as the film's where it's near its composition, the precursor doesn't go on depositing with its residues, and no one foreign solid stays favoured, with over one atom a nm² of its foreign elements on the face, through all the doses (in unlimited growth, the precursor's) of the last cycle, or of most of the last ones where they swing. One usually is after some dose, so a real film may be impure. Growth doesn't count as self-limited where a longer dose of the precursor, or of a co-reactant with Al or Zn, was found to raise the deposit steeply, to several layers. All four functionals put every checked deposition from a halide, a carbonyl or RuO4 too far uphill, by about half of its enthalpy's mean size, so a lack of growth, or etching, may be false even where they agree. This model missed our pass mark against published processes (70% of each outcome right, and temperatures within 50 K, better than guessing their median and 75% in order). So did an earlier version, whose cases guided its changes. It ran at its own doses, on flat faces, and is fitted to no case, but wasn't built blind to any. Growth counted, self-limited or not, at any temperature that the paper tried, unless one foreign solid stayed favoured. The figures are rev-vdW-DF2's. Its new cases are too few for a pass. Of 6 processes that grew the metal, it grew it in 3, but all of those are just old cases with one more dose. In 6 that grew an oxide or a nitride, it grew no metal, but nothing else either. For 7 precursors, its temperatures of decomposition were a mean 219 K from the published ones (42% of the absolute temperature; +162 K with its sign), or 120 K (23%; +40 K) if their carbon can become graphite, against 85 K for guessing their median. Many of the published ones are only upper bounds, and one is disputed. On the old cases, which are no test of the changes, it grew the metal in 19 of the 24 that did (RPBE in 4, and rev-vdW-DF2 in 2 if every adsorbate crowds every other), and wrongly in 3 of the 11 that didn't. It was off by 78 K (16%; +58 K) in 18 lowest reported temperatures of growth, against 47 K for guessing, and by 267 K (50%; +255 K) in 8 of decomposition, or 126 K (24%; +37 K) with graphite, against 86 K. Temperatures outside 50 to 650 °C count as those ends, and without graphite 9 of the 15 precursors didn't decompose below 650 °C. Most of the processes that grew the metal burn the ligands of Ru, Rh or Ir, and none confirms the model's growth from a chloride, or of a silicide or an aluminide. The model also missed our pass mark on published processes for Co, Cu, Ni, Pt, W and four nitrides, with no silicide or aluminide among them. They were listed beforehand, but the model was then changed after runs on closely related cycles, and a few weren't calculated. In rev-vdW-DF2 it grew the metal in 13 of 15 that did (7 if every adsorbate crowds every other, and 4 in RPBE), though two of those were only a Cu precursor's own decomposition. The count stayed at 13 until more of nitrogen's steps were added, which made it 14, but that came after these results had been seen, so the gain is no test. It grew the metal in just 2 of 12 more that had been set aside as poorer tests. It grew a conducting nitride in 2 of 10 that did, and only from 450 °C. Of 28 that gave an oxide, another nitride or nothing, it wrongly grew the conductor in 11 (4 with that crowding), and nothing in 14. With O₂ or O₃ as the only co-reactant, all 12 processes of Co, Cu, Ni and W really gave oxides, but it gave the metal in 7. It was off by a mean 122 K (23% of the absolute temperature; +89 K with its sign) in 11 lowest reported temperatures of growth, most of all on the nitrides, against 79 K for guessing their median. In 11 temperatures of decomposition, many only bounds and none on Cu or Ni, it was off by 264 K (51%; +264 K), or 135 K (26%; +84 K) with graphite, against 66 K. Those figures count as 650 °C the 2 that didn't grow below that, and the 7 that didn't decompose (1 with graphite)."], "members": [{"member": "Si2Cl6 and then H2", "note": "The precursor's carbon has no sink in the model's main runs, so any that stays shuts the face, and limits the growth by assumption. A lack of deposition by the precursor alone, or a window's upper end, is therefore no sign that it's stable. In the other limit, if its carbon can also become graphite with no barrier, which may be too easy, the precursor alone first goes on depositing at 300 °C in rev-vdW-DF2. Only bare C atoms and chains become graphite, so any other fragments can jam the face, and delay that by over 100 K. ", "rev-vdW-DF2": 0.0, "r²SCAN+rVV10": 0.0, "optB88-vdW": 0.0, "RPBE": 0.0}, {"member": "Si2H6", "note": "The precursor's carbon has no sink in the model's main runs, so any that stays shuts the face, and limits the growth by assumption. A lack of deposition by the precursor alone, or a window's upper end, is therefore no sign that it's stable. In the other limit, if its carbon can also become graphite with no barrier, which may be too easy, the precursor alone first goes on depositing at 300 °C in rev-vdW-DF2. Only bare C atoms and chains become graphite, so any other fragments can jam the face, and delay that by over 100 K. Near or below the simulated amounts of Si*, DFT's layers rebuild the face or react, so their saturation is unsure, and a real face may go on reacting.", "rev-vdW-DF2": 0.0, "r²SCAN+rVV10": 0.0, "optB88-vdW": 0.0, "RPBE": 0.0}, {"member": "Si3H8", "note": "The precursor's carbon has no sink in the model's main runs, so any that stays shuts the face, and limits the growth by assumption. A lack of deposition by the precursor alone, or a window's upper end, is therefore no sign that it's stable. In the other limit, if its carbon can also become graphite with no barrier, which may be too easy, the precursor alone first goes on depositing at 300 °C in rev-vdW-DF2. Only bare C atoms and chains become graphite, so any other fragments can jam the face, and delay that by over 100 K. Near or below the simulated amounts of Si*, DFT's layers rebuild the face or react, so their saturation is unsure, and a real face may go on reacting.", "rev-vdW-DF2": 0.0, "r²SCAN+rVV10": 0.0, "optB88-vdW": 0.0, "RPBE": 0.0}, {"member": "SiCl4 and then H2", "note": "The precursor's carbon has no sink in the model's main runs, so any that stays shuts the face, and limits the growth by assumption. A lack of deposition by the precursor alone, or a window's upper end, is therefore no sign that it's stable. In the other limit, if its carbon can also become graphite with no barrier, which may be too easy, the precursor alone first goes on depositing at 300 °C in rev-vdW-DF2. Only bare C atoms and chains become graphite, so any other fragments can jam the face, and delay that by over 100 K. Up to 400 °C the film is etched as TaCl5 in only some functionals (400 °C in rev-vdW-DF2; 375 to 400 °C in optB88-vdW), so that may be their error.", "rev-vdW-DF2": 0.0, "r²SCAN+rVV10": 0.0, "optB88-vdW": 0.0, "RPBE": 0.0}, {"member": "SiH2Cl2", "note": "With shared crowding, 50 K. The precursor's carbon has no sink in the model's main runs, so any that stays shuts the face, and limits the growth by assumption. A lack of deposition by the precursor alone, or a window's upper end, is therefore no sign that it's stable. In the other limit, if its carbon can also become graphite with no barrier, which may be too easy, the precursor alone first goes on depositing at 300 °C in rev-vdW-DF2. Only bare C atoms and chains become graphite, so any other fragments can jam the face, and delay that by over 100 K. Near or below the simulated amounts of Si* and SiCl*, DFT's layers rebuild the face or react, so their saturation is unsure, and a real face may go on reacting.", "rev-vdW-DF2": 0.0, "r²SCAN+rVV10": 0.0, "optB88-vdW": 0.0, "RPBE": 0.0}, {"member": "SiH2I2", "note": "The precursor's carbon has no sink in the model's main runs, so any that stays shuts the face, and limits the growth by assumption. A lack of deposition by the precursor alone, or a window's upper end, is therefore no sign that it's stable. In the other limit, if its carbon can also become graphite with no barrier, which may be too easy, the precursor alone first goes on depositing at 300 °C in rev-vdW-DF2. Only bare C atoms and chains become graphite, so any other fragments can jam the face, and delay that by over 100 K. Near or below the simulated amounts of Si*, DFT's layers rebuild the face or react, so their saturation is unsure, and a real face may go on reacting.", "rev-vdW-DF2": 0.0, "r²SCAN+rVV10": 0.0, "optB88-vdW": 0.0, "RPBE": 0.0}, {"member": "SiH3CH3", "note": "The precursor's carbon has no sink in the model's main runs, so any that stays shuts the face, and limits the growth by assumption. A lack of deposition by the precursor alone, or a window's upper end, is therefore no sign that it's stable. In the other limit, if its carbon can also become graphite with no barrier, which may be too easy, the precursor alone first goes on depositing at 300 °C in rev-vdW-DF2. Only bare C atoms and chains become graphite, so any other fragments can jam the face, and delay that by over 100 K. Near or below the simulated amounts of Si*, DFT's layers rebuild the face or react, so their saturation is unsure, and a real face may go on reacting.", "rev-vdW-DF2": 0.0, "r²SCAN+rVV10": 0.0, "optB88-vdW": 0.0, "RPBE": 0.0}, {"member": "SiH3Cl", "note": "The precursor's carbon has no sink in the model's main runs, so any that stays shuts the face, and limits the growth by assumption. A lack of deposition by the precursor alone, or a window's upper end, is therefore no sign that it's stable. In the other limit, if its carbon can also become graphite with no barrier, which may be too easy, the precursor alone first goes on depositing at 300 °C in rev-vdW-DF2. Only bare C atoms and chains become graphite, so any other fragments can jam the face, and delay that by over 100 K. Near or below the simulated amounts of Si*, DFT's layers rebuild the face or react, so their saturation is unsure, and a real face may go on reacting.", "rev-vdW-DF2": 0.0, "r²SCAN+rVV10": 0.0, "optB88-vdW": 0.0, "RPBE": 0.0}, {"member": "SiH3N(CH3)2", "note": "The precursor's carbon has no sink in the model's main runs, so any that stays shuts the face, and limits the growth by assumption. A lack of deposition by the precursor alone, or a window's upper end, is therefore no sign that it's stable. In the other limit, if its carbon can also become graphite with no barrier, which may be too easy, the precursor alone first goes on depositing at 300 °C in rev-vdW-DF2. Only bare C atoms and chains become graphite, so any other fragments can jam the face, and delay that by over 100 K. Near or below the simulated amounts of Si*, DFT's layers rebuild the face or react, so their saturation is unsure, and a real face may go on reacting.", "rev-vdW-DF2": 0.0, "r²SCAN+rVV10": 0.0, "optB88-vdW": 0.0, "RPBE": 0.0}, {"member": "SiH4", "note": "The precursor's carbon has no sink in the model's main runs, so any that stays shuts the face, and limits the growth by assumption. A lack of deposition by the precursor alone, or a window's upper end, is therefore no sign that it's stable. In the other limit, if its carbon can also become graphite with no barrier, which may be too easy, the precursor alone first goes on depositing at 300 °C in rev-vdW-DF2. Only bare C atoms and chains become graphite, so any other fragments can jam the face, and delay that by over 100 K. Near or below the simulated amounts of Si*, DFT's layers rebuild the face or react, so their saturation is unsure, and a real face may go on reacting.", "rev-vdW-DF2": 0.0, "r²SCAN+rVV10": 0.0, "optB88-vdW": 0.0, "RPBE": 0.0}, {"member": "SiH4 and then H2", "note": "The precursor's carbon has no sink in the model's main runs, so any that stays shuts the face, and limits the growth by assumption. A lack of deposition by the precursor alone, or a window's upper end, is therefore no sign that it's stable. In the other limit, if its carbon can also become graphite with no barrier, which may be too easy, the precursor alone first goes on depositing at 300 °C in rev-vdW-DF2. Only bare C atoms and chains become graphite, so any other fragments can jam the face, and delay that by over 100 K. Near or below the simulated amounts of Si*, DFT's layers rebuild the face or react, so their saturation is unsure, and a real face may go on reacting.", "rev-vdW-DF2": 0.0, "optB88-vdW": 0.0, "RPBE": 0.0}, {"member": "SiHCl3 and then H2", "note": "The precursor's carbon has no sink in the model's main runs, so any that stays shuts the face, and limits the growth by assumption. A lack of deposition by the precursor alone, or a window's upper end, is therefore no sign that it's stable. In the other limit, if its carbon can also become graphite with no barrier, which may be too easy, the precursor alone first goes on depositing at 300 °C in rev-vdW-DF2. Only bare C atoms and chains become graphite, so any other fragments can jam the face, and delay that by over 100 K. Up to 400 °C the film is etched as TaCl5 in only some functionals (400 °C in optB88-vdW), so that may be their error. Near or below the simulated amounts of Cl*, DFT's layers rebuild the face or react, so their saturation is unsure, and a real face may go on reacting.", "rev-vdW-DF2": 0.0, "r²SCAN+rVV10": 0.0, "optB88-vdW": 0.0, "RPBE": 0.0}]}]}